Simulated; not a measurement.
{"property": "how strain changes a point defect's energies", "host": "monoclinic HfO2", "formula": "HfO2", "defect": "Al on a site of Hf paired with N on a site of O", "symbol": "Al_Hf–N_O", "method": "Plane-wave PAW DFT, in a supercell of 144 sites with one k-point away from Γ, Gaussian smearing of 0.01 eV and no symmetry, at 0 K and without vibrations, dispersion or spin–orbit coupling. Each charge starts from its own lowest site, structure and spin, which a search of many sites, rebonded shapes and random moves had found in r²SCAN and HSE06, without strain and with an older build. HSE06 relaxed the atoms to 0.005 eV/Å without strain, and to 0.01 at each strain of the series. DD-r²SCAN and r²SCAN each moved the atoms again, without strain. Each method has its own lattice and elastic constants, and its cutoff's middle is 510 eV in HSE06, 570 eV in DD-r²SCAN and 570 eV in r²SCAN. DD-r²SCAN is a dielectric-dependent global hybrid on r²SCAN, whose 22.0% of exact exchange is the inverse of r²SCAN's optical permittivity. Each relaxed cell was searched for lower electronic states, with an open shell's net spin held. A strained one starts from the unstrained structure and magnetic order, so another form may come lower under strain. Dipoles come from the stress less the perfect supercell's, averaged over the defect's own symmetry. Charged formation energies have Kumagai and Oba's correction, with r²SCAN's static permittivity and its slope in the strain. Their dipoles take the band edge's own slope, in place of the program's estimated offset.", "known_error": "Against measurements, and as a share of their mean size, HSE06 missed the volumes of 12 dopants in Si, Ge, GaAs and diamond by 20% on average, the pressure shifts of 16 levels in Si, Ge, GaAs and InP by 19%, and the traceless dipoles of 6 defects in Si and diamond by 26%, with every clear sign right. Most of those levels' shifts are largely the band's own. No other host was checked, and so no oxide or nitride.", "definitions": "Strain and stress are positive in tension. The conventional cell's a lies along x and its b in the plane of x and y, and tensors are listed as xx, yy, zz, yz, xz and xy. The elastic dipole is minus the formation energy's slope in the strain, with the atoms' chemical potentials fixed. The relaxation volume is that energy's slope in the pressure, where 1 Å³ is 6.24 meV/GPa. It's the crystal's change of volume at a fixed number of sites. An atom's listed neighbours are only its nearest, and may leave out bonds that are over about a tenth longer. A charged defect's values depend on where its electrons go, and have the Fermi level tied to the valence band's top unless they name the conduction band. Where a strain splits either edge, dipoles and slopes take its mean, while the series takes the highest valence state and the lowest conduction one. Under biaxial strain the crystal is a film on the named plane with a free face, and under uniaxial stress a bar along the named direction with free sides, both by linear elasticity. The values hold only for the printed form and its copies under the host's symmetry. Any form on an unlike site or along an unlike bond wasn't strained, though it can lie close in energy and have slopes of the other sign.", "notes": ["At the charge -2: In the search this pair lay above its separated parts at every Fermi level, so it isn't bound, and would last only while they can't move.", "By the search it can also take the charge +4, at which it wasn't strained.", "All the methods share a supercell and k-point that needn't have the host's symmetry. Where an unpaired electron has nearly equal orbitals to choose from, that can pick one or turn the dipole."], "host_crystal": {"space_group": "P2_1/c", "a_b_c_Å": {"HSE06": [5.127, 5.174, 5.302], "DD-r²SCAN": [5.102, 5.164, 5.274], "r²SCAN": [5.113, 5.182, 5.295]}, "β_in_HSE06_degrees": 99.6, "volume_per_atom_Å3": {"HSE06": 11.56, "DD-r²SCAN": 11.42, "r²SCAN": 11.53}, "bulk_modulus_GPa": {"HSE06": 209, "DD-r²SCAN": 202, "r²SCAN": 195}, "elastic_constants_in_HSE06_GPa": {"C11": 358, "C12": 180, "C13": 107, "C15": 45, "C22": 421, "C23": 174, "C25": -9, "C33": 305, "C35": 2, "C44": 97, "C46": -11, "C55": 101, "C66": 141}, "band_gap_eV": {"HSE06": 5.72, "DD-r²SCAN": 6.59, "r²SCAN": 4.59}, "gap_under_pressure_meV_per_GPa": {"HSE06": 0.4, "DD-r²SCAN": 7.8, "r²SCAN": 5.4}, "dipole_to_add_per_unit_charge_for_the_conduction_band_in_HSE06_eV": [0.9, 1.7, -2.1, 0.0, -2.7, 0.0]}, "states": [{"charge": 3, "net_spin_μB": 1, "structure_in_HSE06": {"point_group_within_0.04_Å": "1", "in_words": "One Al has 4 O at 1.80 to 1.89 Å and 1 N at 1.91 Å, and lies 0.92 Å from a site of Hf, which in the perfect crystal has 7 neighbours at a mean 2.15 Å. One N lies between the sites, with 2 O at 1.29 to 1.35 Å and 1 Al at 1.91 Å. A site of O, which in the perfect crystal has 3 neighbours at a mean 2.08 Å, is empty, with 2 Hf at 2.27 to 2.32 Å and 1 Al at 2.80 Å from its middle. The host's other largest moves are O by 0.46 Å and O by 0.31 Å. The largest moments, in μB, are 0.49 on N, 0.24 on O and 0.12 on O.", "nearest_atoms_Å": ["Al -1.45 0.07 -0.27", "N 0.28 0.76 0.13", "O 0.75 1.63 -0.71", "O 0.44 1.12 1.42", "O -1.34 -1.22 -1.52", "O -2.16 1.34 0.86", "O -1.67 -1.25 1.03", "O -1.71 1.25 -1.71", "O 3.18 -1.29 0.94", "Hf 2.46 -2.51 -0.68", "Hf 2.03 -0.14 2.17"]}, "Bader_charges_and_volumes_in_HSE06": "Al +2.57 e and 3.3 Å³; N +0.06 e and 10.1 Å³; the perfect host's Hf +2.77 e and 9.8 Å³; the perfect host's O -1.39 e and 12.5 Å³", "elastic_dipole_eV": {"HSE06": [3.9, 6.4, 2.8, 2.2, 5.4, -0.8], "DD-r²SCAN": [1.7, 6.4, -0.3, 2.2, 6.1, -0.8], "r²SCAN": [2.9, 6.6, 0.7, 2.1, 5.5, -0.6]}, "relaxation_volume_Å3": {"HSE06": 2.1, "DD-r²SCAN": -0.5, "r²SCAN": 0.6}, "relaxation_volume_with_the_Fermi_level_at_the_conduction_band_Å3": {"HSE06": 2.3, "DD-r²SCAN": 3.3, "r²SCAN": 3.2}, "slopes_of_the_formation_energy": {"meV_per_%_of_biaxial_strain": {"(0 0 1)": {"HSE06": -58, "DD-r²SCAN": -66, "r²SCAN": -70}}, "meV_per_%_of_strain_under_uniaxial_stress": {"[1 0 0]": {"HSE06": 15, "DD-r²SCAN": 40, "r²SCAN": 26}}}}, {"charge": 2, "net_spin_μB": 0, "structure_in_HSE06": {"point_group_within_0.1_Å": "1", "in_words": "One Al has 4 O at 1.82 to 1.91 Å and 1 N at 1.89 Å, and lies 0.73 Å from a site of Hf, which in the perfect crystal has 7 neighbours at a mean 2.15 Å. One N lies between the sites, with 2 O at 1.41 to 1.44 Å and 1 Al at 1.89 Å. A site of O, which in the perfect crystal has 3 neighbours at a mean 2.08 Å, is empty, with 2 Hf at 2.21 to 2.25 Å and 1 Al at 2.62 Å from its middle. The host's other largest moves are O by 0.37 Å and O by 0.31 Å.", "nearest_atoms_Å": ["Al -1.40 0.15 -0.28", "N 0.37 0.62 0.19", "O 0.68 1.64 -0.73", "O 0.24 1.20 1.49", "O -1.46 -1.15 -1.56", "O -2.27 1.39 0.80", "O -1.81 -1.19 0.98", "O -1.81 1.31 -1.74", "Hf 1.81 -0.03 2.03", "Hf 2.31 -2.42 -0.71"]}, "Bader_charges_and_volumes_in_HSE06": "Al +2.56 e and 3.4 Å³; N -0.35 e and 11.3 Å³", "elastic_dipole_eV": {"HSE06": [3.2, -0.4, -4.8, 3.8, 1.4, 0.0], "DD-r²SCAN": [2.4, -0.7, -6.3, 3.8, 1.7, 0.3], "r²SCAN": [3.2, -0.1, -5.3, 3.5, 1.7, 0.2]}, "relaxation_volume_Å3": {"HSE06": -1.0, "DD-r²SCAN": -2.2, "r²SCAN": -1.5}, "relaxation_volume_with_the_Fermi_level_at_the_conduction_band_Å3": {"HSE06": -0.9, "DD-r²SCAN": 0.3, "r²SCAN": 0.2}, "slopes_of_the_formation_energy": {"meV_per_%_of_biaxial_strain": {"(0 0 1)": {"HSE06": -67, "DD-r²SCAN": -72, "r²SCAN": -76}}, "meV_per_%_of_strain_under_uniaxial_stress": {"[1 0 0]": {"HSE06": -33, "DD-r²SCAN": -23, "r²SCAN": -29}}}}, {"charge": -2, "net_spin_μB": 0, "structure_in_HSE06": {"point_group_within_0.1_Å": "1", "in_words": "One Al has 3 O at 1.84 to 1.98 Å and 1 N at 2.01 Å, and lies 0.24 Å from a site of Hf, which in the perfect crystal has 7 neighbours at a mean 2.15 Å. One N has 1 Al at 2.01 Å and 3 Hf at 2.13 to 2.22 Å, and lies 0.18 Å from a site of O, which in the perfect crystal has 4 neighbours at a mean 2.20 Å. The host's other largest moves are O by 0.35 Å.", "nearest_atoms_Å": ["Al 0.39 0.58 0.72", "N -0.40 -0.58 -0.72", "O 1.93 -0.39 0.96", "O 1.29 2.10 -0.08", "O 0.94 1.34 2.46", "Hf -1.93 -1.75 0.19", "Hf -1.54 0.32 -2.35", "Hf 0.60 -2.17 -1.90", "O -1.11 1.99 -1.20"]}, "Bader_charges_and_volumes_in_HSE06": "Al +2.56 e and 3.8 Å³; N -1.92 e and 14.9 Å³", "elastic_dipole_eV": {"HSE06": [3.7, -10.8, -2.8, -2.2, 1.0, -4.4], "DD-r²SCAN": [5.2, -11.9, 0.6, -2.1, 0.6, -4.7], "r²SCAN": [4.8, -11.4, 0.0, -2.0, 1.0, -4.3]}, "relaxation_volume_Å3": {"HSE06": -1.0, "DD-r²SCAN": 1.4, "r²SCAN": 0.8}, "relaxation_volume_with_the_Fermi_level_at_the_conduction_band_Å3": {"HSE06": -1.2, "DD-r²SCAN": -1.1, "r²SCAN": -0.9}, "slopes_of_the_formation_energy": {"meV_per_%_of_biaxial_strain": {"(0 0 1)": {"HSE06": 48, "DD-r²SCAN": 74, "r²SCAN": 69}}, "meV_per_%_of_strain_under_uniaxial_stress": {"[1 0 0]": {"HSE06": -78, "DD-r²SCAN": -97, "r²SCAN": -87}}}}], "levels": [{"transition": "(+3/+2)", "above_the_valence_band_eV": {"HSE06": 1.53, "DD-r²SCAN": 1.95, "r²SCAN": 0.73}, "growth_of_its_distance_from_the_valence_band_meV_per_GPa": {"HSE06": -19, "DD-r²SCAN": -11, "r²SCAN": -13}, "growth_of_its_distance_from_the_conduction_band_meV_per_GPa": {"HSE06": 20, "DD-r²SCAN": 18, "r²SCAN": 18}}, {"transition": "(+2/-2)", "notes": ["These charges' lowest forms are different centres, on unlike sites, along unlike axes or with their parts exchanged. So this level and its shifts hold only if the defect can move from one to the other."], "above_the_valence_band_eV": {"HSE06": 2.42, "DD-r²SCAN": 2.8, "r²SCAN": 1.56}, "growth_of_its_distance_from_the_valence_band_meV_per_GPa": {"HSE06": 0, "DD-r²SCAN": 6, "r²SCAN": 4}, "growth_of_its_distance_from_the_conduction_band_meV_per_GPa": {"HSE06": 0, "DD-r²SCAN": 2, "r²SCAN": 2}}], "agreement_of_the_methods": "Each of the defect's volumes and slopes has 3 methods. Of the 15 that aren't close to zero, they differ on the sign of 4 (the volume of the charge +3, the volume of the charge +2 at the conduction band, the volume of the charge -2 and the shift of (+2/-2) from the valence band), and their range is a median 35% of the largest size. They differ on the order of the charges' volumes.", "series_in_HSE06": {"hydrostatic_pressure": {"volume_change_%": [-1.5, 0.0, 1.5], "pressure_GPa": [3.05, 0.0, -3.16], "band_gap_eV": [5.732, 5.718, 5.723], "charge_+3": {"change_in_formation_energy_meV": [9, 0, -67], "the_same_at_the_conduction_band_meV": [51, 0, -53], "mean_distance_from_Al_to_its_4_nearest_O_Å": [1.843, 1.849, 1.857], "mean_distance_from_N_to_its_2_nearest_O_Å": [1.318, 1.318, 1.319]}, "charge_+2": {"change_in_formation_energy_meV": [-31, 0, 4], "the_same_at_the_conduction_band_meV": [-4, 0, 14], "mean_distance_from_Al_to_its_4_nearest_O_Å": [1.86, 1.869, 1.878], "mean_distance_from_N_to_its_2_nearest_O_Å": [1.419, 1.421, 1.423]}, "charge_-2": {"change_in_formation_energy_meV": [2, 0, 27], "mean_distance_from_Al_to_its_3_nearest_O_Å": [1.924, 1.919, 1.888], "mean_distance_from_N_to_its_1_nearest_Al_Å": [2.004, 2.009, 1.982]}, "(+3/+2)_above_the_valence_band_eV": [1.488, 1.529, 1.6], "(+2/-2)_between_different_centres_above_the_valence_band_eV": [2.428, 2.42, 2.425]}, "biaxial_strain_on_(0 0 1)": {"strain_%": [-2.0, -1.0, 0.0, 1.0, 2.0], "stress_GPa": [-8.91, -4.41, 0.0, 4.24, 8.28], "volume_change_per_unit_strain": 1.08, "band_gap_eV": [5.882, 5.782, 5.718, 5.67, 5.63], "rise_of_the_valence_top_beyond_its_mean_slope_meV": [-37, -8, 0, -7, -28], "charge_+3": {"change_in_formation_energy_meV": [-13, 27, 0, -83, -215], "the_same_at_the_conduction_band_meV": [478, 218, 0, -228, -480], "mean_distance_from_Al_to_its_4_nearest_O_Å": [1.844, 1.847, 1.849, 1.852, 1.854], "mean_distance_from_N_to_its_2_nearest_O_Å": [1.317, 1.318, 1.318, 1.319, 1.319]}, "charge_+2": {"change_in_formation_energy_meV": [43, 46, 0, -85, -208], "the_same_at_the_conduction_band_meV": [370, 173, 0, -182, -384], "mean_distance_from_Al_to_its_4_nearest_O_Å": [1.863, 1.866, 1.869, 1.873, 1.876], "mean_distance_from_N_to_its_2_nearest_O_Å": [1.419, 1.419, 1.421, 1.422, 1.424]}, "charge_-2": {"change_in_formation_energy_meV": [-83, -47, 0, 29, 28], "mean_distance_from_Al_to_its_3_nearest_O_Å": [1.92, 1.923, 1.919, 1.88, 1.869], "mean_distance_from_N_to_its_1_nearest_Al_Å": [2.009, 2.013, 2.009, 1.975, 1.972]}, "(+3/+2)_above_the_valence_band_eV": [1.585, 1.547, 1.529, 1.527, 1.536], "(+2/-2)_between_different_centres_above_the_valence_band_eV": [2.388, 2.396, 2.42, 2.448, 2.479]}, "uniaxial_stress_along_[1 0 0]": {"strain_%": [-1.0, 0.0, 1.0], "stress_GPa": [-2.48, 0.0, 2.59], "volume_change_per_unit_strain": 0.49, "band_gap_eV": [5.737, 5.718, 5.7], "charge_+3": {"change_in_formation_energy_meV": [-33, 0, 4], "the_same_at_the_conduction_band_meV": [23, 0, -51], "mean_distance_from_Al_to_its_4_nearest_O_Å": [1.853, 1.849, 1.847], "mean_distance_from_N_to_its_2_nearest_O_Å": [1.32, 1.318, 1.317]}, "charge_+2": {"change_in_formation_energy_meV": [28, 0, -40], "the_same_at_the_conduction_band_meV": [65, 0, -76], "mean_distance_from_Al_to_its_4_nearest_O_Å": [1.87, 1.869, 1.869], "mean_distance_from_N_to_its_2_nearest_O_Å": [1.421, 1.421, 1.421]}, "charge_-2": {"change_in_formation_energy_meV": [82, 0, -80], "mean_distance_from_Al_to_its_3_nearest_O_Å": [1.927, 1.919, 1.895], "mean_distance_from_N_to_its_1_nearest_Al_Å": [2.016, 2.009, 1.983]}, "(+3/+2)_above_the_valence_band_eV": [1.59, 1.529, 1.486], "(+2/-2)_between_different_centres_above_the_valence_band_eV": [2.433, 2.42, 2.409]}}, "run_times": ["HSE06 relaxation and search for lower states of the perfect supercell, in the DFT code (144 atoms): 42 s on one H200.", "HSE06 relaxation and search for lower states, in the DFT code, 3 runs (144 atoms): 44 to 50 s each on one H100.", "HSE06 relaxations and searches for lower states under strain of the perfect supercell, in the DFT code, 2 runs (144 atoms): 76 to 92 s each on one H200.", "HSE06 relaxations and searches for lower states under strain of the perfect supercell, in the DFT code (144 atoms): 138 s on one H100.", "HSE06 relaxations and searches for lower states under strain, in the DFT code, 3 runs (144 atoms): 255 to 309 s each on one H100.", "DD-r²SCAN relaxation and search for lower states of the perfect supercell, in the DFT code (144 atoms): 56 s on one H200.", "DD-r²SCAN relaxation and search for lower states, in the DFT code, 3 runs (144 atoms): 53 to 88 s each on one H100.", "r²SCAN relaxation and search for lower states of the perfect supercell, in the DFT code (144 atoms): 178 s on 16 vCPUs (AMD EPYC).", "r²SCAN relaxation and search for lower states, in the DFT code, 3 runs (144 atoms): 299 to 491 s each on 16 vCPUs (Intel Xeon)."]}